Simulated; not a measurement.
{"formula": "Fr2SnBrCl5", "space_group": "I4mm", "property": "band gap", "method": {"name": "HSE06, without phonons or spin–orbit coupling, but for the values that name the coupling", "program": "dft", "known_error": "In our tests on 31 oxides and halides of Zn, Cd, Ga, In, Ge, Sn or Sb, HSE06's gap was nearly always narrower than the measured one, by 0.55 eV on average."}, "notes": ["The change that spin–orbit coupling makes to the gap is from HSE06 made self-consistent with it.", "The remaining notes are on the crystal's structure and ground state.", "Nearly all the compounds of Fr from which the hull is built are copies of like elements' compounds, so a missing competing phase is likelier than usual."], "structure": {"cell": {"a": 7.507, "c": 10.339}, "sites": [["Fr", "4b", 0, 0.5, 0], ["Sn", "2a", 0, 0, 0.2505], ["Br", "2a", 0, 0, 0.5026], ["Cl", "2a", 0, 0, 0.0137], ["Cl", "8c", 0.2318, 0.2318, 0.2503]], "relaxed_in": "r²SCAN+rVV10", "starting_structure": "a guess, made by putting other elements into another crystal's structure, with its cell estimated from like compounds, by learned potentials and a fit to DFT's volumes"}, "values": {"band_gap_eV": 3.46, "gap_type": "direct", "valence_top_at": "Γ", "conduction_bottom_at": "Γ", "least_direct_gap_eV": 3.46, "band_gap_with_spin_orbit_eV": 3.3, "least_direct_gap_with_spin_orbit_eV": 3.3}, "ground_state": {"method": "r²SCAN+rVV10", "program": "dft", "energy_above_hull_meV_per_atom": 3, "band_gap_eV": 2.66, "band_gap_with_spin_orbit_eV": 2.52, "magnetic_order": "none"}, "run_times": {"this_property": ["HSE06 single point with band energies (9 atoms, 3×3×3 k-mesh, bands at 5 k-points): 22 s on 16 vCPUs (Intel Xeon).", "HSE06 single point (9 atoms, 16 k-points): 10 s on 16 vCPUs (Intel Xeon).", "HSE06+SOC single point (9 atoms, 16 k-points): 2.3 min on 32 vCPUs (Intel Xeon).", "Together these used 82 vCPU-minutes."]}}